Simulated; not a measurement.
{"reaction": "Al(CH3)2I + HI → Al(CH3)I2 + CH4", "what": "Protolysis in the gas: the I of HI takes the place of CH3 on Al, and that leaves with its H.", "about": "One reaction of two uncharged molecules in the gas. The first is a precursor for atomic layer or chemical vapour deposition, a fragment of one or the product of its earlier exchanges, and the other a co-reactant, etchant, by-product or radical that it may meet. Such reactions run where doses overlap, and are only analogues of those on a surface. The reaction was listed by rule, so the same pair may react faster in another way, and its molecules may never have been made. Each is taken as a monomer, though some, such as BH3 and many of Al's, dimerise. Formulas show which atoms are joined, and no multiple bonds.", "method": {"program": "PySCF 2.15.1, in Gaussian basis sets with density fitting. Elements beyond Kr have scalar-relativistic core potentials, and lighter ones no relativity.", "search": "The learned potential OrbMol-v2 searched each molecule's shapes, conformers and spins. It sought the path from random guesses with the bonds half made, and by drawing the free molecules together, and followed each saddle down on both sides. Isomers of one complex are taken to interconvert freely.", "structures": "The lowest few forms of each molecule and the lowest path's saddles were relaxed in ωB97X-D3(BJ), in def2-TZVP with def2-SVP on C and H. So were that path's intermediates, and the reactants' complex and the deepest one where the potential binds them by over 34 kJ/mol, in one whole spin. That functional also gave the harmonic vibrations (by finite differences), the dipoles, the Mayer bond orders and the Hirshfeld charges, whose free atoms are spherical, spin-restricted Hartree–Fock ones.", "energies": "Single points on those structures in def2-TZVPD, with no counterpoise correction. ωB97M-V is the main method, and each molecule has the spin that is lowest in it. Open shells are unrestricted, and so is a singlet saddle, pair's complex or molecule with a partly filled d shell, where ωB97X-D3(BJ) finds that lower. Those states were tested for stability only in that functional, from which the others start. The d⁰ molecules of Cr, Ru and Os were tested too, unless a doubt says otherwise, but are taken as open shells only where all four functionals prefer that by 8 kJ/mol or more, since exact exchange favours it. Other singlet molecules are restricted and untested. r²SCAN has no exact exchange, and usually puts barriers too low. Spin–orbit coupling is left out, but for the levels of free O, OH and halogen atoms, which are from separate first-order PBE0 runs in our DFT code.", "CCSD(T)": "On restricted Hartree–Fock orbitals with a frozen core, in def2-TZVPP, plus MP2's change on going to def2-QZVPP. It isn't extrapolated to a complete basis. Transition metals' outer s and p shells, and the d shells of Ga to Br and In to I, are correlated in these valence bases with no counterpoise correction, which overbinds their saddles and complexes (by up to 26 kJ/mol, or 39%, in a few tests in MP2).", "thermal_terms": "Ideal gases at 1 bar, of rigid rotors with unscaled harmonic vibrations, each in one conformer. The entropy of modes under about 100 cm⁻¹ is damped by Grimme's formula. All the methods share these terms.", "rates": "Transition-state theory from the free reactants over each saddle, with Eckart's tunnelling. That is in series with their meeting, as hard spheres 5 Å across, and with the products' parting, by detailed balance with such a meeting (or for a single product, with its falling apart at kT/h). They're forward rates, in the limit of high pressure, with any complex in a steady state. An error of 10 kJ/mol changes one eightfold at 300 °C. The shared entropies' error can be tenfold too, and isn't in the spread."}, "known_errors": ["Against measurements on small molecules, ωB97M-V missed three of our five marks. Its reaction enthalpies are off by 7 kJ/mol on average (8%) in 27 cases with no transition metal, which passed, and by 20 (24%) in 14 with one, which missed. Its 16 rates of abstraction are off threefold on average, which passed. Its 12 other rates are off twentyfold, and their changes between like cases by 106%, which missed. The worst are its only two of transition metals: Ti(NMe2)4 with NH3 is ten million times too slow, for no known reason, and Fe(CO)4 with H2, which changes spin, 20,000 times too fast. Its 20 activation energies are off by 7 kJ/mol (42%), which missed. In that order CCSD(T), which lacks that Ti case, is off by 6%, 16%, elevenfold, eightfold and 21%. Four more cases have no calculated rate. Nearly all the rates are of silanes and germanes, and none is of Mo, W, Ru, Rh or Ir, nor of an exchange between centres, a silylation, an addition to an oxo or a transfer of O.", "In 47 random cases with a rate, most of them small, a separate search from other random starts gave one over ten times higher in 1 (2%), by 300,000 times, and over ten times lower in 2.", "DFT refines only the potential's lowest saddle for a stage, unless that fails. "], "molecules": {"Al(CH3)2I": {"spin": "singlet", "reacting_bonds": ["Al–C 1.94 Å, order 1.11"], "charges_e": ["Al +0.53"], "dipole_D": 2.25, "symmetry_number": 2}, "HI": {"spin": "singlet", "reacting_bonds": ["H–I 1.61 Å, order 0.99"], "dipole_D": 0.51, "symmetry_number": 1}, "Al(CH3)I2": {"spin": "singlet", "reacting_bonds": ["Al–I 2.44 Å, order 1.23"], "charges_e": ["Al +0.44"], "dipole_D": 1.76, "symmetry_number": 2}, "CH4": {"spin": "singlet", "reacting_bonds": ["H–C 1.10 Å, order 1.00"], "dipole_D": 0.0, "symmetry_number": 12}}, "reaction_enthalpy_at_298_K_kJ_mol": {"ωB97M-V": -141.4, "PW6B95-D3(BJ)": -149.2, "PBE0-D3(BJ)": -147.1, "r²SCAN-D4": -147.2, "CCSD(T)": -147.1, "range": "7.8 kJ/mol, 5% of their mean size", "signs": "agree"}, "of_which_zero_point_kJ_mol": 12.8, "reaction_entropy_at_298_K_J_mol_K": -10.3, "ωB97M-V_reaction_free_energy_at_1_bar_kJ_mol": {"100 °C": -137.6, "200 °C": -136.4, "300 °C": -135.0, "400 °C": -133.4}, "paths": [{"whole_spin": "singlet", "tries": 192, "path": "The lowest found. A lower one may exist.", "stages": [{"saddle_between": "the reactants' complex and the products' complex, by descents in DFT", "imaginary_mode_cm-1": "692i", "enthalpy_over_the_free_reactants_at_298_K_kJ_mol": {"ωB97M-V": 18.2, "PW6B95-D3(BJ)": 6.8, "PBE0-D3(BJ)": -3.6, "r²SCAN-D4": -5.6, "CCSD(T)": 14.8, "range": "23.8 kJ/mol, 243% of their mean size", "signs": "differ"}, "of_which_zero_point_kJ_mol": 2.2, "entropy_at_298_K_J_mol_K": -147.7, "parting": ["Al–C 2.02 Å, order 0.88", "H–I 1.75 Å, order 0.65"], "forming": ["Al–I 2.79 Å, order 0.47", "H–C 1.70 Å, order 0.17"], "other_bonds_between_the_two": ["Al–H 1.93 Å, order 0.13"], "charge_on_the_first_reactants_atoms_e": -0.08, "structure_Å": "Al 0.00 0.00 0.00; C 1.74 -0.72 -0.42; H 1.70 -1.82 -0.53; H 2.14 -0.30 -1.36; H 2.46 -0.50 0.39; C -0.27 1.99 -0.19; H 0.26 2.22 0.75; H -1.27 2.43 -0.07; H 0.27 2.52 -0.99; I -1.40 -0.90 1.83; I -1.52 -0.39 -2.31; H -1.00 0.97 -1.34"}]}], "rates": {"°C": [100, 200, 300, 400], "log10_rate_constant_cm3_per_molecule_and_s": {"ωB97M-V": [-16.5, -15.8, -15.4, -15.0], "PW6B95-D3(BJ)": [-15.0, -14.6, -14.3, -14.1], "PBE0-D3(BJ)": [-13.7, -13.6, -13.5, -13.4], "r²SCAN-D4": [-13.3, -13.3, -13.2, -13.2], "CCSD(T)": [-16.1, -15.5, -15.1, -14.7], "range": [3.2, 2.5, 2.2, 1.8]}, "ωB97M-V_log10_chance_per_collision": [-6.9, -6.3, -5.9, -5.5], "ωB97M-V_limited_at_300_°C_by": "a saddle", "ωB97M-V_tunnelling_factor_at_the_highest_saddle": [1.4, 1.2, 1.1, 1.1]}, "run_times": ["search over shapes, conformers and spins, with the learned potential OrbMol-v2, 4 runs (2 to 10 atoms): 7 to 20 s each on 4 vCPUs (AMD EPYC, Intel Xeon).", "ωB97X-D3(BJ) relaxations and vibrations, and single points in four functionals, in PySCF, 3 runs (2 to 10 atoms): 11 to 277 s each on 4 vCPUs (AMD EPYC).", "ωB97X-D3(BJ) relaxations and vibrations, and single points in four functionals, in PySCF (7 atoms): 143 s on 8 vCPUs (AMD EPYC).", "search for a reaction's path, with the learned potential OrbMol-v2, 2 runs (12 atoms): 252 to 566 s each on 16 vCPUs (AMD EPYC).", "ωB97X-D3(BJ) saddle search and vibrations, and single points in four functionals, in PySCF (12 atoms): 871 s on 8 vCPUs (AMD EPYC).", "CCSD(T) in a triple-zeta basis, and MP2 in that and a quadruple-zeta one, in PySCF (12 atoms): 1,703 s on 16 vCPUs (AMD EPYC).", "CCSD(T) in a triple-zeta basis, and MP2 in that and a quadruple-zeta one, in PySCF, 2 runs (7 to 10 atoms): 258 to 268 s each on 8 vCPUs (AMD EPYC).", "CCSD(T) in a triple-zeta basis, and MP2 in that and a quadruple-zeta one, in PySCF, 2 runs (2 to 5 atoms): 5 to 7 s each on 4 vCPUs (AMD EPYC)."]}